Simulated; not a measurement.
{"formula": "CaIn2Te4", "space_group": "I-4", "property": "effective masses", "method": {"name": "r²SCAN+rVV10 without spin–orbit coupling or phonons, as the bare bands' conductivity masses, averaged over each edge's carriers at 300 K", "program": "The DFT code and BoltzTraP2 26.3.1", "known_error": "In our tests against HSE06 with spin–orbit coupling, r²SCAN's mean masses were 8% off for the electrons of 12 semiconductors and 13% off for the holes of nine, which were mostly too light."}, "notes": ["A carrier's mass is the harmonic mean over directions.", "The distance to the next band is the least at one k-point, among the states within 0.1 eV of the edge.", "Spin–orbit coupling on its heavy atoms can change the masses markedly.", "Coordinates of k are in the reciprocal axes of the conventional cell.", "The remaining notes are on the crystal's structure and ground state.", "The gap in r²SCAN+rVV10 is typically 20 to 30% too narrow, by our tests.", "With spin–orbit coupling a gap in r²SCAN+rVV10 is usually too narrow, so it needn't be nearer the real one than the gap without."], "caution": "The crystal's structure or ground state is in some doubt; see the notes after the results.", "structure": {"cell": {"a": 7.285, "c": 9.566}, "sites": [["Ca", "2a", 0, 0, 0], ["In", "2b", 0, 0, 0.5], ["In", "2c", 0, 0.5, 0.25], ["Te", "8g", 0.2221, 0.2351, 0.6555]], "relaxed_in": "r²SCAN+rVV10", "starting_structure": "a guess, made by putting other elements into another crystal's structure, and relaxing or resizing it with learned potentials"}, "values": {"electron_mass_mₑ": 0.45, "electron_masses_by_direction_mₑ": {"in the ab plane": 0.33, "along c": 1.5}, "electron_density_of_states_mass_mₑ": 0.49, "effective_density_of_conduction_states_at_300_K_per_cm3": 8.6e+18, "conduction_bottom_at": "Γ", "distance_to_the_next_conduction_band_eV": 0.47, "hole_mass_mₑ": 1.7, "hole_masses_by_direction_mₑ": {"in the ab plane": 1.6, "along c": 1.9}, "hole_density_of_states_mass_mₑ": 4.3, "effective_density_of_valence_states_at_300_K_per_cm3": 2.3e+20, "valence_top_at": "near k = (0.33, 0.03, 0)", "distance_to_the_next_valence_band_eV": 0.09}, "ground_state": {"method": "r²SCAN+rVV10", "program": "dft", "energy_above_hull_meV_per_atom": 92, "magnetic_order": "none"}, "notes_on_the_results": {"notes": ["The remaining notes are on the crystal's structure and ground state.", "The crystal's relaxation moved far from the starting structure.", "Another structure of this formula, one built by analogy with a form of SrIn₂Te₄, in space group Cccm, lies 59 meV per atom below the crystal."]}, "run_times": {"this_property": ["r²SCAN+rVV10 single point with band energies, 3 runs (7 atoms, 4×4×4 k-mesh): from 10 s (bands at 1 k-point) to 27 s (bands at 60 k-points) on 4 vCPUs (Intel Xeon), summing to 58 s.", "r²SCAN+rVV10 single point with band energies, 4 runs (7 atoms, 4×4×4 k-mesh): from 18 s to 29 s (both of those: bands at 320 k-points) on 16 vCPUs (Intel Xeon), summing to 89 s.", "BoltzTraP2, band interpolation and Boltzmann transport (7 atoms, 5 bands, 539 irreducible k-points): 13 s on 4 vCPUs (AMD EPYC).", "Together these used 28 vCPU-minutes."]}}